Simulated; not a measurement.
{"material": "I-42m Cu₂HgSiTe₄(110) on P3₂21 SiO₂(01-11)", "family": "junctions of semiconductors and insulators", "design": {"substrate": "SiO2", "film": "Cu2HgSiTe4", "fit": 1}, "method": "One abrupt interface between two stoichiometric slabs in vacuum, at 0 K, with the film strained to the substrate. Indices are on the axes of each space group's standard setting. Each crystal was relaxed beforehand in r²SCAN+rVV10 in VASP. The learned potential PET-MAD ranked its faces and endings, and with D3 chose the arrangement, and but for magnetic metals and some other magnets set the film's thinning and inner displacements and each slab's far face, which DFT holds as they are. r²SCAN+rVV10 in our DFT code (PAW, 480 eV, dipole correction) relaxed up to 6 Å on each side of the interface, and the same atoms of each slab alone, for up to three pairs of endings. The values are those of the pair with the highest work of separation less the cost of its two cuts, which is the potential's less what the bare slabs gain in DFT. That pair's bare substrate is then looked up in a table, made once beforehand, of the slabs that this library's calculations relaxed for the same cut of that face. The lowest in the same cell and on the same k-mesh is taken, unless one on another mesh, or in a smaller cell that tiles this one, is clearly lower. Any with more paired anions is passed over. The table's slab is run as it stands, in this cell and on this k-mesh, and here it's 0.73 J/m² lower than the search's own. So the work of separation, the substrate's bare levels and the dipole are that slab's. The bare film is the search's own, and may not be its lowest. The film is then joined to that slab again, as it is wherever under 0.5 J/m² of work is left. On that build the new cell ends 0.10 J/m² below the first, so it's reported, and its positions from the learned potential are that placing's. The single points of both bare slabs are then that build's too, as are the bulk runs that line the slabs up. HSE06's edges are from an earlier build, and keep the places that they have there against the middle of r²SCAN+rVV10's gap. Band edges are those of the unstrained bulk crystals in HSE06, plus any spin–orbit shift, lined up by the atoms' potentials in each slab's middle, and followed to the interface along any field there. The spin–orbit shifts of Cu₂HgSiTe₄ are HSE06's own, on that build. They're how far the whole zone's edges move, against the mean potential, when the coupling is turned on.", "check_against_measurements": {"summary": "The valence offsets were compared with published measurements on 103 pairs, whatever face was measured, and the conduction offsets on 40, many of them derived from measured gaps. They were 0.91 and 0.93 eV off (root mean square). Half of the valence offsets were within 0.38 eV, but 19 missed by over 1 eV, and the worst by 3.9 eV. Sorted afterwards, those with a face that is said to be made neutral by a partly filled plane, or with a warning of a field, did no better than predicting no change, and those with a gap of over 6 eV were about 1.2 eV off. The work and the dipole are unchecked. About a fifth of the library was added after this comparison: most of its magnets, ordered alloys and semimetals, every crystal of over 24 atoms, and those with Pr, Nd or a noble gas.", "properties": {"valence offset": {"bar": "missed, with a mean error in a change of 0.92 eV, against a bar of 0.35 and 1.76 for predicting no change", "least_change_taken_as_resolved": "0.95 eV"}, "conduction offset": {"bar": "missed, with a mean error in a change of 0.70 eV, against a bar of 0.35 and 1.42 for predicting no change", "least_change_taken_as_resolved": "0.95 eV"}}}, "known_limit": "Our DFT code often warns that a k-mesh, which is shifted off Γ, lacks the crystal's symmetry. For 107 bulk crystals with that warning, the HSE06 gaps were within 0.1 eV of VASP's. Its effect on the slabs is untested.", "warnings": ["Nothing tests how far the two crystals would react in time, or whether this interface could be grown. Other faces, endings or oxygen contents can give very different values."], "caution": "Some of these results are doubtful; see the notes after them.", "substrate": {"formula": "SiO2", "space_group": "P3_221", "lattice_lengths_A": [4.874, 4.874, 5.383], "face": "(01-11)", "cells_in_the_ending": 1, "outer_planes_before_relaxing": "O, SiO at 0.9 Å, SiO₂ at 1.3 Å, SiO at 1.7 Å", "on_the_relaxed_bare_face": "each element's outermost atom lies at a depth of 0.0 Å for O and 0.9 Å for Si", "hse06_gap_eV": 7.86, "r2scan_rvv10_gap_without_spin_orbit_coupling_eV": 6.59, "spin_orbit_coupling_included": false, "bare_ionisation_energy_eV": 9.18, "bare_electron_affinity_eV": 1.32}, "film": {"formula": "Cu2HgSiTe4", "space_group": "I-42m", "lattice_lengths_A": [6.121, 6.121, 11.793], "face": "(110)", "cells_in_the_ending": 1, "outer_planes_before_relaxing": "CuTe, HgSiTe₂ at 2.2 Å (the cut goes through a plane of Cu₂Te₂, and leaves it partly filled, with CuTe)", "on_the_relaxed_bare_face": "each element's outermost atom lies at a depth of 0.0 Å for Te, 1.1 Å for Hg, 1.7 Å for Cu and 2.0 Å for Si", "note": "The lattice lengths are the unstrained crystal's, and the bare levels the strained film's.", "hse06_gap_eV": 0.62, "r2scan_rvv10_gap_without_spin_orbit_coupling_eV": 0.3, "spin_orbit_coupling_included": true, "bare_ionisation_energy_eV": 5.25, "bare_electron_affinity_eV": 4.63}, "fit": "2 cells of Cu₂HgSiTe₄(110) on 3 of SiO₂(01-11), in 100.0 Å² and 258 atoms; the film is strained by +1.0% and −3.0% in the plane and +0.5% along its normal", "values": {"valence_offset_eV": 4.31, "conduction_offset_eV": -2.93, "work_of_separation_J_per_m2": 0.19, "shortest_distance_across_A": 3.29, "interface_dipole_eV": 0.37, "alignment": "straddling (type I), with the lower conduction edge in Cu₂HgSiTe₄ and the higher valence edge in Cu₂HgSiTe₄"}, "standard_errors": {"valence_offset_eV": 0.13, "conduction_offset_eV": 0.13, "interface_dipole_eV": 0.13}, "definitions": {"valence_offset_eV": "The film's valence edge less the substrate's.", "conduction_offset_eV": "The film's conduction edge less the substrate's.", "work_of_separation_J_per_m2": "The energy to part the interface into two relaxed slabs, with the film still strained.", "shortest_distance_across_A": "The shortest distance between an atom of the substrate and one of the film.", "interface_dipole_eV": "How far joining raises the film's levels against the substrate's, from where a common vacuum level puts them.", "standard_errors": "Rough allowances for tied endings, a field in a slab, charge in r²SCAN's bands or a semimetal's gap on the k-mesh. They aren't statistical, and leave out the method's own error."}, "search": ["the learned potential PET-MAD, with D3's dispersion, relaxed 32 placings, and has a work of separation of 0.89 J/m² for the first joined cell, against its own bare slabs", "SiO₂ ends, before relaxing and in one cell of its face, in O, SiO at 0.9 Å, SiO₂ at 1.3 Å, SiO at 1.7 Å", "Cu₂HgSiTe₄ ends, before relaxing and in one cell of its face, in CuTe, HgSiTe₂ at 2.2 Å (the cut goes through a plane of Cu₂Te₂, and leaves it partly filled, with CuTe)"], "other_endings": [], "bonding": "shortest distance across 3.29 Å (Te–O, the film's atom first); contacts within 1.17 times their covalent radii and 0.7 Å of both atoms' shortest: none", "structure": {"cell_A": [[-2.437, 6.84, 0.0], [-12.185, -6.84, 0.0], [0.0, 0.0, 60.48]], "symbols": "O Si O O Si O O Si O O Si O O Si O O Si O O Si O O Si O O Si O O Si O O Si O O Si O O Si O O Si O O Si O O Si O O Si O O Si O O Si O O Si O O Si O O Si O O Si O O Si O O Si O O Si O O Si O O Si O O Si O O Si O O Si O O Si O O Si O O Si O O Si O O Si O O Si O O Si O O Si O O Si O O Si O O Si O O Si O O Si O O Si O O Si O O Si O O Si O O Si O O Si O O Si O O Si O O Si O O Si O Cu Te Hg Si Te Te Te Cu Cu Te Hg Si Te Te Te Cu Cu Te Hg Si Te Te Te Cu Cu Te Hg Si Te Te Te Cu Cu Te Hg Si Te Te Te Cu Cu Te Hg Si Te Te Te Cu Cu Te Hg Si Te Te Te Cu Cu Te Hg Si Te Te Te Cu Cu Te Hg Si Te Te Te Cu Cu Te Hg Si Te Te Te Cu Cu Te Hg Si Te Te Te Cu Cu Te Hg Si Te Te Te Cu", "substrate_atoms": 162, "positions_from_the_learned_potential_A": [[-3.77, -1.36, 6.91], [-5.94, 0.56, 8.88], [-7.94, 3.47, 7.71], [-4.99, 1.62, 8.18], [-4.58, -2.02, 8.03], [-7.45, 0.99, 8.73], [-3.23, 5.86, 8.82], [-8.44, 2.27, 8.6], [-6.17, 4.31, 9.39], [-8.65, 2.71, 10.16], [-6.15, 4.7, 10.92], [-5.6, 0.84, 10.83], [-2.73, -0.87, 11.2], [-4.7, 2.24, 11.35], [-5.13, -1.7, 11.55], [-5.73, 3.39, 11.78], [-1.28, -0.51, 11.77], [-8.64, 1.92, 12.61], [-1.33, -0.19, 13.35], [-8.62, 2.18, 14.2], [-3.2, -1.73, 14.35], [-7.66, 3.44, 14.52], [-2.26, -0.44, 14.64], [-5.22, 2.52, 14.75], [-8.07, 0.85, 14.93], [-6.18, 3.78, 15.07], [-1.33, -0.68, 15.93], [-6.2, 4.04, 16.67], [-1.31, -0.42, 17.52], [-8.07, 2.51, 17.67], [-5.22, 0.84, 17.84], [-7.14, 3.8, 17.96], [-2.78, -0.09, 18.07], [-3.2, 5.08, 18.25], [-8.62, 1.18, 18.4], [-6.2, 3.55, 19.25], [-8.64, 1.44, 19.99], [-6.18, 3.9, 20.83], [-0.66, -0.03, 21.36], [-5.22, 5.19, 21.1], [-4.61, 1.3, 21.35], [-5.27, -2.63, 21.28], [-5.59, 2.57, 21.54], [-3.77, 5.42, 21.8], [-8.42, 1.26, 22.58], [-4.0, 5.44, 23.43], [-8.59, 1.32, 24.2], [-6.3, 4.22, 23.49], [-7.64, 2.43, 24.92], [-2.89, -1.59, 24.34], [-5.25, 1.75, 24.49], [-3.45, -0.15, 24.79], [-6.18, 3.06, 24.66], [-5.36, 4.17, 25.61], [-13.51, -1.36, 6.91], [-1.07, 0.56, 8.88], [-3.07, 3.47, 7.71], [-12.3, -5.22, 8.18], [-2.14, 4.82, 8.03], [-2.57, 0.99, 8.73], [-10.54, -0.98, 8.82], [-3.56, 2.27, 8.6], [-13.48, -2.53, 9.39], [-3.77, 2.71, 10.16], [-13.46, -2.14, 10.92], [-0.72, 0.84, 10.83], [-12.47, -0.87, 11.2], [-12.01, -4.6, 11.35], [-2.69, 5.14, 11.55], [-13.04, -3.45, 11.78], [-11.03, -0.51, 11.77], [-3.77, 1.92, 12.61], [-11.08, -0.19, 13.35], [-3.74, 2.18, 14.2], [-12.95, -1.73, 14.35], [-2.78, 3.44, 14.52], [-12.01, -0.44, 14.64], [-12.53, -4.32, 14.75], [-3.2, 0.85, 14.93], [-13.49, -3.06, 15.07], [-11.08, -0.68, 15.93], [-13.51, -2.8, 16.67], [-11.05, -0.42, 17.52], [-3.2, 2.51, 17.67], [-0.35, 0.84, 17.84], [-2.26, 3.8, 17.96], [-12.53, -0.09, 18.07], [-10.51, -1.76, 18.25], [-3.74, 1.18, 18.4], [-1.33, 3.55, 19.25], [-3.77, 1.44, 19.99], [-13.49, -2.94, 20.83], [-10.42, -0.02, 21.35], [-12.53, -1.65, 21.1], [-11.92, -5.54, 21.35], [-2.83, 4.21, 21.28], [-12.9, -4.27, 21.54], [-11.08, -1.42, 21.79], [-3.54, 1.27, 22.59], [-11.31, -1.39, 23.42], [-3.72, 1.33, 24.2], [-13.61, -2.63, 23.49], [-2.76, 2.43, 24.92], [-12.63, -1.59, 24.34], [-12.56, -5.09, 24.49], [-13.2, -0.16, 24.79], [-1.3, 3.06, 24.67], [-12.66, -2.67, 25.61], [-8.64, -1.36, 6.91], [-10.82, 0.56, 8.88], [-10.38, -3.37, 7.71], [-9.86, 1.62, 8.18], [-9.45, -2.02, 8.03], [-12.32, 0.99, 8.73], [-5.67, -0.98, 8.82], [-10.88, -4.57, 8.6], [-8.6, -2.53, 9.39], [-11.08, -4.13, 10.16], [-8.59, -2.14, 10.92], [-10.47, 0.84, 10.83], [-7.6, -0.87, 11.2], [-9.58, 2.24, 11.35], [-10.01, -1.7, 11.55], [-8.17, -3.45, 11.78], [-6.15, -0.51, 11.77], [-11.08, -4.92, 12.61], [-6.2, -0.19, 13.35], [-11.05, -4.66, 14.2], [-8.07, -1.73, 14.35], [-10.09, -3.4, 14.52], [-7.14, -0.44, 14.64], [-10.09, 2.52, 14.75], [-12.95, 0.85, 14.93], [-8.62, -3.06, 15.07], [-6.2, -0.68, 15.93], [-8.64, -2.8, 16.67], [-6.18, -0.42, 17.52], [-10.51, -4.33, 17.67], [-10.09, 0.84, 17.84], [-9.57, -3.04, 17.96], [-7.66, -0.09, 18.07], [-5.64, -1.76, 18.25], [-11.05, -5.66, 18.4], [-8.64, -3.29, 19.25], [-11.08, -5.4, 19.99], [-8.61, -2.94, 20.83], [-5.54, -0.02, 21.36], [-7.66, -1.65, 21.1], [-9.49, 1.3, 21.35], [-10.14, -2.63, 21.28], [-8.02, -4.27, 21.54], [-6.21, -1.42, 21.79], [-10.86, -5.57, 22.59], [-6.43, -1.4, 23.43], [-11.03, -5.51, 24.2], [-8.73, -2.63, 23.49], [-10.08, -4.41, 24.92], [-7.76, -1.6, 24.34], [-10.12, 1.75, 24.49], [-8.32, -0.16, 24.79], [-8.61, -3.79, 24.67], [-7.79, -2.68, 25.61], [-10.59, 2.06, 52.71], [-8.45, -2.55, 53.57], [-7.32, 1.77, 50.71], [-9.61, -2.13, 51.44], [-9.76, 0.41, 51.13], [-4.8, -2.52, 51.59], [-8.35, -2.96, 49.35], [-5.86, -2.28, 49.25], [-10.86, 1.36, 49.05], [-5.85, 0.31, 48.87], [-9.61, -2.15, 46.94], [-7.18, 1.28, 46.94], [-7.39, 3.8, 46.94], [-9.63, 0.65, 46.94], [-5.89, 0.38, 44.95], [-10.82, 1.26, 44.77], [-5.94, -2.15, 44.76], [-8.32, -3.04, 44.58], [-7.17, 1.27, 42.59], [-9.62, -2.14, 42.59], [-9.83, 0.38, 42.59], [-7.19, 4.07, 42.59], [-8.33, -3.04, 40.6], [-5.95, -2.16, 40.42], [-3.51, 1.27, 40.42], [-5.88, 0.38, 40.23], [-9.61, -2.15, 38.24], [-7.18, 1.28, 38.25], [-7.39, 3.8, 38.24], [-9.63, 0.65, 38.24], [-5.89, 0.38, 36.25], [-10.82, 1.26, 36.07], [-5.94, -2.15, 36.07], [-8.32, -3.04, 35.89], [-7.17, 1.27, 33.89], [-9.62, -2.14, 33.9], [-9.83, 0.38, 33.9], [-7.19, 4.07, 33.89], [-8.3, -3.09, 31.92], [-5.92, -2.15, 31.64], [-10.77, 1.19, 31.65], [-5.97, 0.39, 31.54], [-10.0, -1.9, 30.03], [-7.28, 1.32, 29.53], [-6.8, 3.77, 29.83], [-9.75, 0.77, 29.35], [-6.0, 0.59, 27.53], [-5.81, -1.17, 29.25], [-3.27, 2.06, 52.71], [-3.58, 4.29, 53.57], [-12.2, -5.07, 50.71], [-4.73, 4.71, 51.44], [-2.45, 0.41, 51.13], [-12.12, -2.52, 51.59], [-3.48, 3.88, 49.35], [-13.17, -2.28, 49.25], [-3.55, 1.36, 49.05], [-13.16, 0.31, 48.87], [-4.73, 4.69, 46.94], [-12.05, -5.56, 46.94], [-12.26, -3.04, 46.94], [-2.32, 0.65, 46.94], [-13.2, 0.38, 44.95], [-3.51, 1.26, 44.77], [-13.25, -2.15, 44.76], [-3.45, 3.8, 44.58], [-12.04, -5.57, 42.59], [-4.74, 4.7, 42.59], [-2.52, 0.38, 42.59], [-12.07, -2.77, 42.59], [-3.45, 3.8, 40.6], [-13.26, -2.16, 40.42], [-10.82, 1.27, 40.42], [-13.19, 0.38, 40.23], [-4.73, 4.69, 38.24], [-12.05, -5.56, 38.25], [-12.26, -3.04, 38.24], [-2.32, 0.65, 38.24], [-13.2, 0.38, 36.25], [-3.51, 1.26, 36.07], [-13.25, -2.15, 36.07], [-3.45, 3.8, 35.89], [-12.04, -5.57, 33.89], [-4.74, 4.7, 33.9], [-2.52, 0.38, 33.9], [-12.07, -2.77, 33.89], [-3.43, 3.72, 31.89], [-13.2, -2.31, 31.6], [-3.53, 1.15, 31.71], [-13.15, 0.26, 31.66], [-3.9, 2.71, 28.61], [-12.11, -5.83, 29.67], [-12.29, -3.29, 29.37], [-2.35, 0.28, 29.67], [-13.85, -0.57, 27.9], [-3.05, 4.99, 29.67]], "relaxed_positions_A": [[-3.77, -1.36, 6.91], [-5.94, 0.56, 8.88], [-7.94, 3.47, 7.71], [-4.99, 1.62, 8.18], [-4.58, -2.02, 8.03], [-7.45, 0.99, 8.73], [-3.23, 5.86, 8.82], [-8.44, 2.27, 8.6], [-6.17, 4.31, 9.39], [-8.65, 2.71, 10.16], [-6.15, 4.7, 10.92], [-5.6, 0.84, 10.83], [-2.73, -0.87, 11.2], [-4.7, 2.24, 11.35], [-5.13, -1.7, 11.55], [-5.73, 3.39, 11.78], [-1.28, -0.51, 11.77], [-8.64, 1.92, 12.61], [-1.33, -0.19, 13.35], [-8.62, 2.18, 14.2], [-3.2, -1.73, 14.35], [-7.66, 3.44, 14.52], [-2.26, -0.44, 14.64], [-5.22, 2.52, 14.75], [-8.07, 0.85, 14.93], [-6.18, 3.78, 15.07], [-1.33, -0.68, 15.93], [-6.2, 4.04, 16.67], [-1.31, -0.42, 17.52], [-8.07, 2.51, 17.67], [-5.22, 0.84, 17.84], [-7.14, 3.8, 17.96], [-2.78, -0.09, 18.07], [-3.2, 5.08, 18.25], [-8.62, 1.18, 18.4], [-6.2, 3.55, 19.25], [-8.64, 1.44, 19.99], [-6.17, 3.9, 20.84], [-0.66, -0.03, 21.36], [-5.21, 5.2, 21.09], [-4.6, 1.3, 21.36], [-5.26, -2.63, 21.28], [-5.57, 2.57, 21.54], [-3.77, 5.42, 21.81], [-8.42, 1.26, 22.58], [-3.99, 5.44, 23.44], [-8.6, 1.32, 24.2], [-6.3, 4.23, 23.5], [-7.65, 2.43, 24.9], [-2.88, -1.59, 24.36], [-5.25, 1.77, 24.43], [-3.45, -0.15, 24.8], [-6.18, 3.06, 24.67], [-5.35, 4.16, 25.62], [-13.51, -1.36, 6.91], [-1.07, 0.56, 8.88], [-3.07, 3.47, 7.71], [-12.3, -5.22, 8.18], [-2.14, 4.82, 8.03], [-2.57, 0.99, 8.73], [-10.54, -0.98, 8.82], [-3.56, 2.27, 8.6], [-13.48, -2.53, 9.39], [-3.77, 2.71, 10.16], [-13.46, -2.14, 10.92], [-0.72, 0.84, 10.83], [-12.47, -0.87, 11.2], [-12.01, -4.6, 11.35], [-2.69, 5.14, 11.55], [-13.04, -3.45, 11.78], [-11.03, -0.51, 11.77], [-3.77, 1.92, 12.61], [-11.08, -0.19, 13.35], [-3.74, 2.18, 14.2], [-12.95, -1.73, 14.35], [-2.78, 3.44, 14.52], [-12.01, -0.44, 14.64], [-12.53, -4.32, 14.75], [-3.2, 0.85, 14.93], [-13.49, -3.06, 15.07], [-11.08, -0.68, 15.93], [-13.51, -2.8, 16.67], [-11.05, -0.42, 17.52], [-3.2, 2.51, 17.67], [-0.35, 0.84, 17.84], [-2.26, 3.8, 17.96], [-12.53, -0.09, 18.07], [-10.51, -1.76, 18.25], [-3.74, 1.18, 18.4], [-1.33, 3.55, 19.25], [-3.77, 1.44, 19.99], [-13.49, -2.94, 20.84], [-10.42, -0.03, 21.33], [-12.53, -1.65, 21.09], [-11.92, -5.54, 21.36], [-2.83, 4.21, 21.28], [-12.91, -4.28, 21.53], [-11.08, -1.43, 21.78], [-3.52, 1.26, 22.58], [-11.29, -1.42, 23.41], [-3.71, 1.33, 24.2], [-13.6, -2.65, 23.48], [-2.77, 2.43, 24.93], [-12.62, -1.61, 24.32], [-12.56, -5.11, 24.48], [-13.18, -0.17, 24.72], [-1.3, 3.05, 24.67], [-12.65, -2.68, 25.59], [-8.64, -1.36, 6.91], [-10.82, 0.56, 8.88], [-10.38, -3.37, 7.71], [-9.86, 1.62, 8.18], [-9.45, -2.02, 8.03], [-12.32, 0.99, 8.73], [-5.67, -0.98, 8.82], [-10.88, -4.57, 8.6], [-8.6, -2.53, 9.39], [-11.08, -4.13, 10.16], [-8.59, -2.14, 10.92], [-10.47, 0.84, 10.83], [-7.6, -0.87, 11.2], [-9.58, 2.24, 11.35], [-10.01, -1.7, 11.55], [-8.17, -3.45, 11.78], [-6.15, -0.51, 11.77], [-11.08, -4.92, 12.61], [-6.2, -0.19, 13.35], [-11.05, -4.66, 14.2], [-8.07, -1.73, 14.35], [-10.09, -3.4, 14.52], [-7.14, -0.44, 14.64], [-10.09, 2.52, 14.75], [-12.95, 0.85, 14.93], [-8.62, -3.06, 15.07], [-6.2, -0.68, 15.93], [-8.64, -2.8, 16.67], [-6.18, -0.42, 17.52], [-10.51, -4.33, 17.67], [-10.09, 0.84, 17.84], [-9.57, -3.04, 17.96], [-7.66, -0.09, 18.07], [-5.64, -1.76, 18.25], [-11.05, -5.66, 18.4], [-8.64, -3.29, 19.25], [-11.08, -5.4, 19.99], [-8.61, -2.94, 20.84], [-5.54, -0.02, 21.36], [-7.65, -1.65, 21.1], [-9.49, 1.29, 21.35], [-10.14, -2.63, 21.27], [-8.02, -4.28, 21.53], [-6.2, -1.42, 21.81], [-10.85, -5.54, 22.58], [-6.43, -1.4, 23.44], [-11.03, -5.51, 24.19], [-8.72, -2.64, 23.49], [-10.08, -4.41, 24.93], [-7.76, -1.6, 24.36], [-10.13, 1.74, 24.49], [-8.35, -0.17, 24.78], [-8.62, -3.79, 24.68], [-7.8, -2.68, 25.63], [-10.61, 2.05, 52.69], [-8.48, -2.56, 53.54], [-7.35, 1.76, 50.68], [-9.63, -2.14, 51.42], [-9.79, 0.4, 51.11], [-4.83, -2.53, 51.57], [-8.38, -2.97, 49.33], [-5.88, -2.29, 49.23], [-10.89, 1.36, 49.02], [-5.88, 0.3, 48.85], [-9.63, -2.16, 46.92], [-7.21, 1.27, 46.92], [-7.42, 3.79, 46.92], [-9.66, 0.64, 46.92], [-5.91, 0.37, 44.93], [-10.85, 1.26, 44.75], [-5.97, -2.16, 44.74], [-8.35, -3.05, 44.56], [-7.2, 1.26, 42.57], [-9.64, -2.15, 42.57], [-9.85, 0.37, 42.57], [-7.22, 4.06, 42.57], [-8.35, -3.05, 40.58], [-5.97, -2.16, 40.4], [-3.53, 1.26, 40.4], [-5.91, 0.37, 40.21], [-9.63, -2.16, 38.22], [-7.21, 1.27, 38.23], [-7.42, 3.79, 38.22], [-9.66, 0.64, 38.22], [-5.91, 0.37, 36.23], [-10.85, 1.26, 36.05], [-5.97, -2.16, 36.05], [-8.35, -3.05, 35.87], [-7.2, 1.26, 33.87], [-9.64, -2.15, 33.88], [-9.85, 0.37, 33.87], [-7.22, 4.06, 33.87], [-8.32, -3.1, 31.9], [-5.92, -2.19, 31.62], [-10.79, 1.18, 31.62], [-6.0, 0.35, 31.53], [-10.0, -1.91, 30.0], [-7.29, 1.28, 29.51], [-6.8, 3.73, 29.79], [-9.76, 0.76, 29.31], [-5.98, 0.51, 27.54], [-5.86, -1.25, 29.26], [-3.3, 2.05, 52.69], [-3.6, 4.28, 53.54], [-12.22, -5.08, 50.68], [-4.76, 4.7, 51.42], [-2.48, 0.4, 51.11], [-12.14, -2.53, 51.57], [-3.5, 3.87, 49.33], [-13.2, -2.29, 49.23], [-3.58, 1.36, 49.02], [-13.19, 0.3, 48.85], [-4.76, 4.68, 46.92], [-12.08, -5.57, 46.92], [-12.29, -3.05, 46.92], [-2.35, 0.64, 46.92], [-13.23, 0.37, 44.93], [-3.54, 1.26, 44.75], [-13.28, -2.16, 44.74], [-3.47, 3.79, 44.56], [-12.07, -5.58, 42.57], [-4.77, 4.69, 42.57], [-2.54, 0.37, 42.57], [-12.09, -2.78, 42.57], [-3.48, 3.8, 40.58], [-13.28, -2.16, 40.4], [-10.84, 1.26, 40.4], [-13.22, 0.37, 40.21], [-4.76, 4.68, 38.22], [-12.08, -5.57, 38.23], [-12.29, -3.05, 38.22], [-2.35, 0.64, 38.22], [-13.23, 0.37, 36.23], [-3.54, 1.26, 36.05], [-13.28, -2.16, 36.05], [-3.47, 3.79, 35.87], [-12.07, -5.58, 33.87], [-4.77, 4.69, 33.88], [-2.54, 0.37, 33.87], [-12.09, -2.78, 33.87], [-3.47, 3.71, 31.87], [-13.23, -2.31, 31.58], [-3.56, 1.14, 31.69], [-13.17, 0.26, 31.66], [-3.87, 2.79, 28.52], [-12.15, -5.8, 29.7], [-12.32, -3.28, 29.36], [-2.39, 0.3, 29.63], [-13.86, -0.52, 27.92], [-3.06, 5.04, 29.69]], "largest_force_eV_per_A": 0.022}, "notes_on_the_results": {"warnings": ["The slab of SiO₂ carries a field, by which its levels are put 0.87 eV higher at the interface than in its middle. The values are less sure for that.", "Alone, the slab of SiO₂ has states deep in its gap, as a face that isn't fully reconstructed does. Its bare levels, the dipole and the work may therefore be far from a real surface's, and so may the line-up where the crystals hardly bond.", "Alone, the slab of Cu₂HgSiTe₄ has states deep in its gap, as a face that isn't fully reconstructed does. Its bare levels, the dipole and the work may therefore be far from a real surface's, and so may the line-up where the crystals hardly bond.", "The joined cell has next to no gap in r²SCAN, so the offsets depend on how the states there are filled.", "The joined cell has rearranged, moving an atom of O in SiO₂ by 1.9 Å and an atom of Cu in Cu₂HgSiTe₄ by 3.1 Å, and another search could end elsewhere.", "Alone, the slab of SiO₂ has rearranged, moving an atom of O by 1.9 Å, much as in the joined cell. Its bare levels are that slab's, and the work is measured against it.", "Alone, the slab of Cu₂HgSiTe₄ has rearranged, moving an atom of Cu by 3.1 Å, much as in the joined cell. Its bare levels are that slab's, and the work is measured against it.", "The comparison with measurements had each search's own bare slabs and joined cell, so it doesn't test a work that is found this way.", "The comparison with measurements had no search of the whole zone, and took every spin–orbit shift from r²SCAN, so it doesn't test how the edges of Cu₂HgSiTe₄ are found here."]}, "run_times": ["structure search with the learned potential PET-MAD and D3 (258 atoms): 601 s on 16 vCPUs (Intel Xeon).", "r²SCAN+rVV10 potentials and edges of a bulk crystal in our DFT code, 2 runs (8 to 9 atoms): 8 to 10 s each on 16 vCPUs (AMD EPYC).", "HSE06 band edges of a bulk crystal in our DFT code, 2 runs (8 to 9 atoms): 16 to 24 s each on 16 vCPUs (AMD EPYC).", "r²SCAN+rVV10 relaxation of a slab in our DFT code, 3 runs (96 to 258 atoms): 221 to 1,063 s each on 16 vCPUs (AMD EPYC, Intel Xeon).", "r²SCAN+rVV10 single point of a slab in our DFT code, 3 runs (96 to 258 atoms): 76 to 757 s each on 16 vCPUs (AMD EPYC, Intel Xeon).", "r²SCAN+rVV10 single point of the table's slab in our DFT code (162 atoms): 93 s on 16 vCPUs (AMD EPYC).", "r²SCAN+rVV10 single point of a slab in our DFT code, 2 runs (258 atoms): 233 s each on 32 vCPUs (AMD EPYC).", "r²SCAN+rVV10 single point of a slab in our DFT code, 2 runs (96 to 162 atoms): 56 to 353 s each on 16 vCPUs (AMD EPYC, Intel Xeon).", "potentials and band edges of a bulk crystal in our DFT code, in r²SCAN+rVV10, 2 runs (8 to 9 atoms): 6 to 7 s each on 16 vCPUs (AMD EPYC, Intel Xeon).", "search of a film's placings with the learned potential PET-MAD and D3 (258 atoms): 145 s on 16 vCPUs (Intel Xeon).", "r²SCAN+rVV10 relaxation of a slab in our DFT code (258 atoms): 287 s on 32 vCPUs (AMD EPYC).", "HSE06 band edges of SiO₂, at listed points and over the zone, in our DFT code (9 atoms): 8 s on 16 vCPUs (AMD EPYC).", "HSE06 band edges of Cu₂HgSiTe₄, at listed points and over the zone, in our DFT code (8 atoms): 18 s on 16 vCPUs (Intel Xeon).", "HSE06 band edges of Cu₂HgSiTe₄ over the zone, without and with spin–orbit coupling, each started from r²SCAN, in our DFT code (8 atoms): 252 s on 16 vCPUs (Intel Xeon)."]}